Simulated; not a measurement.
{"formula": "ScPt3Al2", "space_group": "P6_3/mmc", "property": "electric field gradients and quadrupole couplings", "method": {"name": "r²SCAN", "program": "dft", "known_error": "In our tests on 74 crystals, 83 quadrupole couplings of various elements lay typically 10% from the measured ones, and within 25% four times in five, though small ones can be far off."}, "notes": ["Spin–orbit coupling is left out, which can move the gradients at and beside Pt. In our tests it moved some heavy elements' by next to nothing, and Bi's in Bi₂Se₃ by over half."], "caution": "Some of these results are doubtful; see the notes after them.", "values": {"sites": null}, "structure": {"cell": {"a": 4.272, "c": 12.106}, "sites": [["Sc", "2b", 0, 0, 0.25], ["Pt", "2a", 0, 0, 0], ["Pt", "4f", "1/3", "2/3", 0.1316], ["Al", "4f", "1/3", "2/3", 0.5809]], "relaxed_in": "r²SCAN", "starting_structure": "a guess, made by putting other elements into another crystal's structure, and relaxing or resizing it with learned potentials"}, "ground_state": {"method": "r²SCAN", "program": "dft", "energy_above_hull_meV_per_atom": 0, "magnetic_order": "none"}, "notes_on_the_results": {"notes": ["The gradients are for atoms at rest. Vzz is the tensor's principal value of largest size, in 10²¹ V/m², and η its asymmetry. A site's number counts its element's sites in the structure's order. None is given as a value, since a gradient at Pt didn't settle.", "The gradient at Pt1 didn't settle, since its Vzz of about −1.60 changes by 0.69 on a coarser mesh of k-points.", "At Pt2, Vzz = −7.25 along c (towards a neighbouring Al) and η = 0. A coarser mesh of k-points changes it by 7%.", "By Löwdin's projections, Pt2's d orbitals hold 9.04 electrons, and dxy + dx²−y² − (dxz + dyz)/2 − dz² is −0.05, with z along the axis of Vzz. These counts move charge from anions to cations, so they compare only between sites with like neighbours, and to about 0.03 electron. A positive imbalance makes Vzz more positive, but uneven p orbitals, which aren't counted, often outweigh it.", "Vzz at other sites: Sc −2.02, Al +2.01.", "At another element's site that isn't called unsure, a coarser mesh of k-points may change the gradient by up to a quarter, or by 0.04 × 10²¹ V/m² where it is small."]}, "run_times": {"this_property": ["r²SCAN single point with electric field gradients (12 atoms, 1,350 k-points, 800 eV cutoff): 21 s on 16 vCPUs (Intel Xeon).", "r²SCAN single point with electric field gradients (12 atoms, 576 k-points, 800 eV cutoff): 39 s on 4 vCPUs (AMD EPYC).", "r²SCAN single point (12 atoms, 576 k-points): 20 s on 4 vCPUs (AMD EPYC).", "Together these used 9.5 vCPU-minutes."]}}